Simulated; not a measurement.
{"material": "Fm-3m YSe(100) on I-42d CuPN₂(101)", "family": "metals on semiconductors and insulators", "design": {"substrate": "CuPN2", "film": "YSe", "fit": 1}, "method": "One abrupt interface between two stoichiometric slabs in vacuum, at 0 K, with the film strained to the substrate. Indices are on the axes of each space group's standard setting. Each crystal was relaxed beforehand in r²SCAN+rVV10 in VASP. The learned potential PET-MAD ranked its faces and endings, and with D3 chose the arrangement, and but for magnetic metals and some other magnets set the film's thinning and inner displacements and each slab's far face, which DFT holds as they are. r²SCAN+rVV10 in our DFT code (PAW, 480 eV, dipole correction) relaxed up to 6 Å on each side of the interface, and the same atoms of each slab alone, for up to three pairs of endings. The values are those of the pair with the highest work of separation less the cost of its two cuts, which is the potential's less what the bare slabs gain in DFT. Band edges are those of the unstrained bulk crystals in HSE06, plus any spin–orbit shift from r²SCAN in VASP, lined up by the atoms' potentials in each slab's middle, and followed to the interface along any field there.", "check_against_measurements": {"summary": "The barriers were compared with published measurements on 249 pairs, whatever face was measured and with a pair's two barriers related by its measured gap, and were 0.45 eV off for electrons and 0.53 for holes (root mean square), with the largest misses on wide gaps. Their differences between two substrates under one metal beat predicting none, though for electrons only narrowly without the gaps of over 5 eV, but those between two metals on one substrate didn't: they were 0.44 eV off against 0.38, though 70% of those measured at 0.2 eV or more had the right sign. The works were compared with those of 62 pairs, mostly from liquid drops on ceramics or glass and then raised by 28% (the median by which the solid metals' calculated surface energies exceed their liquids' measured surface tensions), and were 0.76 J/m² too high on average, most of all on nitrides, SiC and diamond, and their differences were worse than predicting none (1.04 against 0.54 J/m²). The dipole is unchecked. Where two metals' barriers were calculated to differ by 0.65 eV or more, the measured difference was typically a third of that, so a ranking of metals is the calculation's, and may not hold in real contacts. The 25 electron barriers that were calculated at 0.6 eV or less, with 1.5 eV or more for holes, were 0.5 eV too low on average. About a fifth of the library was added after this comparison: most of its magnets, ordered alloys and semimetals, every crystal of over 24 atoms, and those with Pr, Nd or a noble gas. Eleven electron barriers with those metals, seven of them Cr's, were then 0.77 eV off, or 0.43 without Cr on BN, which was 2.2 eV too low. Three more were stopped unfinished.", "properties": {"electron barrier": {"bar": "missed, with an error in a change of substrate of 0.63 eV, against a bar of 0.40 and 1.31 for predicting no change", "least_change_taken_as_resolved": "0.65 eV"}, "hole barrier": {"bar": "missed, with an error in a change of substrate of 0.80 eV, against a bar of 0.40 and 1.71 for predicting no change", "least_change_taken_as_resolved": "0.8 eV"}}, "failed": {"a barrier's change between two metals on one substrate": "an error of 0.44 eV, against a bar of 0.40 and 0.38 for predicting no change", "work of separation": "an error in a change of 1.04 J/m², against a bar of 0.45 and 0.54 for predicting no change"}}, "known_limit": "Against measurements of liquid metals on crystals with a gap, this method's works of separation did worse than predicting no change. They are those of ideal, clean faces, and can be many times the measured ones, above all on diamond, SiC and nitrides. Our DFT code often warns that a k-mesh, which is shifted off Γ, lacks the crystal's symmetry. For 107 bulk crystals with that warning, the HSE06 gaps were within 0.1 eV of VASP's. Its effect on the slabs is untested.", "warnings": ["Nothing tests how far the two crystals would react in time, or whether this interface could be grown. Other faces, endings or oxygen contents can give very different values."], "caution": "Some of these results are doubtful; see the notes after them.", "substrate": {"formula": "CuPN2", "space_group": "I-42d", "lattice_lengths_A": [4.45, 4.45, 7.667], "face": "(101)", "cells_in_the_ending": 2, "outer_planes_before_relaxing": "Cu, N at 0.5 Å, Cu at 1.0 Å, P₂N₂ at 1.8 Å", "on_the_relaxed_bare_face": "each element's outermost atom lies at a depth of 0.0 Å for Cu, 0.2 Å for N and 1.5 Å for P", "hse06_gap_eV": 3.29, "r2scan_rvv10_gap_without_spin_orbit_coupling_eV": 2.12, "spin_orbit_coupling_included": true, "bare_ionisation_energy_eV": 6.27, "bare_electron_affinity_eV": 2.98}, "film": {"formula": "YSe", "space_group": "Fm-3m", "lattice_lengths_A": [5.742, 5.742, 5.742], "face": "(100)", "cells_in_the_ending": 1, "outer_planes_before_relaxing": "YSe, YSe at 2.9 Å", "on_the_relaxed_bare_face": "each element's outermost atom lies at a depth of 0.0 Å for Se and 0.6 Å for Y", "note": "The lattice lengths are the unstrained crystal's, and the bare levels the strained film's.", "bare_work_function_eV": 2.88}, "fit": "5 cells of YSe(100) on 4 of CuPN₂(101), with [031] along [10-1], in 78.9 Å² and 210 atoms; the film is strained by −2.0% and −2.4% in the plane and +0.6% along its normal", "values": {"electron_barrier_eV": 1.57, "hole_barrier_eV": 1.71, "work_of_separation_J_per_m2": 2.43, "shortest_distance_across_A": 2.24, "interface_dipole_eV": -1.67}, "standard_errors": {"electron_barrier_eV": 0.05, "hole_barrier_eV": 0.05, "interface_dipole_eV": 0.05}, "definitions": {"electron_barrier_eV": "The substrate's conduction edge less the Fermi level.", "hole_barrier_eV": "The Fermi level less the substrate's valence edge.", "work_of_separation_J_per_m2": "The energy to part the interface into two relaxed slabs, with the film still strained.", "shortest_distance_across_A": "The shortest distance between an atom of the substrate and one of the film.", "interface_dipole_eV": "How far joining raises the film's levels against the substrate's, from where a common vacuum level puts them.", "standard_errors": "Rough allowances for tied endings, a field in a slab, charge in r²SCAN's bands or a semimetal's gap on the k-mesh. They aren't statistical, and leave out the method's own error."}, "search": ["the learned potential PET-MAD, with D3's dispersion, relaxed 32 placings, and has a work of separation of 2.50 J/m² for this one", "CuPN₂(101) is made neutral by a partly filled outer plane, and ends, before relaxing and in 2 cells of its face, in Cu, N at 0.5 Å, Cu at 1.0 Å, P₂N₂ at 1.8 Å", "YSe ends, before relaxing and in one cell of its face, in YSe, YSe at 2.9 Å"], "other_endings": [], "bonding": "shortest distance across 2.24 Å (Y–N, the film's atom first); contacts within 1.17 times their covalent radii and 0.7 Å of both atoms' shortest: Y–N 8.9 per nm² at 2.24–2.58 Å, Se–Cu 3.8 per nm² at 2.29–2.85 Å, Y–Cu 6.3 per nm² at 2.65–3.15 Å, Y–P 2.5 per nm² at 2.71–3.43 Å", "structure": {"cell_A": [[0.0, 8.865, 0.0], [-8.9, 0.0, 0.0], [0.0, 0.0, 48.0]], "symbols": "Cu N Cu N N P P N N P P N N Cu Cu N N Cu Cu N N P P N N P P N N Cu Cu N N Cu Cu N N P P N N P P N N Cu Cu N N Cu Cu N N P P N N P P N N Cu Cu N N Cu Cu N N P P N N P P N N Cu N Cu Cu N Cu N N P P N N P P N N Cu Cu N N Cu Cu N N P P N N P P N N Cu Cu N N Cu Cu N N P P N N P P N N Cu Cu N N Cu Cu N N P P N N P P N N Cu Cu N N Cu Cu N N P P N N P P N N Cu N Cu Y Se Y Se Y Se Y Se Y Se Y Se Y Se Y Se Y Se Y Se Y Se Y Se Y Se Y Se Y Se Y Se Y Se Y Se Y Se Y Se Y Se Y Se Y Se Y Se Y Se", "substrate_atoms": 160, "positions_from_the_learned_potential_A": [[-4.44, 6.99, 7.42], [-2.9, 8.02, 7.53], [-4.23, 0.45, 8.23], [-1.14, 6.46, 8.87], [-3.33, 2.1, 8.84], [-2.24, 7.7, 8.94], [-4.48, 3.33, 8.84], [-3.7, 4.66, 9.53], [-1.44, 0.25, 9.47], [-4.44, 6.03, 9.94], [-2.21, 1.66, 9.92], [-3.32, 7.24, 10.18], [-1.09, 2.83, 10.18], [-4.44, 8.81, 10.87], [-2.22, 4.38, 10.82], [-0.77, 5.77, 11.41], [-2.98, 1.33, 11.39], [-2.23, 7.14, 11.87], [-4.47, 2.68, 11.86], [-1.11, 8.71, 12.67], [-3.34, 4.27, 12.66], [-2.23, 1.05, 12.81], [-4.45, 5.48, 12.81], [-3.71, 6.87, 13.31], [-1.49, 2.43, 13.31], [-4.45, 8.25, 13.79], [-2.22, 3.82, 13.79], [-3.34, 0.59, 13.95], [-1.11, 5.02, 13.95], [-4.45, 2.16, 14.75], [-2.22, 6.6, 14.75], [-0.74, 7.98, 15.23], [-2.96, 3.55, 15.23], [-2.22, 0.51, 15.71], [-4.45, 4.94, 15.71], [-1.11, 2.08, 16.52], [-3.34, 6.51, 16.52], [-2.22, 3.28, 16.68], [-4.45, 7.71, 16.68], [-3.71, 0.24, 17.16], [-1.49, 4.67, 17.16], [-4.45, 1.62, 17.64], [-2.22, 6.06, 17.64], [-3.34, 2.82, 17.79], [-1.11, 7.25, 17.79], [-4.45, 4.4, 18.6], [-2.22, 8.83, 18.6], [-0.74, 1.35, 19.08], [-2.96, 5.78, 19.08], [-2.22, 2.74, 19.56], [-4.45, 7.17, 19.56], [-1.11, 4.32, 20.37], [-3.34, 8.75, 20.37], [-2.22, 5.51, 20.53], [-4.45, 1.08, 20.53], [-3.71, 2.47, 21.01], [-1.49, 6.9, 21.01], [-4.46, 3.85, 21.5], [-2.21, 8.3, 21.46], [-3.34, 5.06, 21.65], [-1.1, 0.63, 21.65], [-4.42, 6.65, 22.39], [-2.24, 2.19, 22.46], [-0.74, 3.55, 22.96], [-2.97, 8.08, 22.89], [-2.18, 4.95, 23.36], [-4.5, 0.52, 23.48], [-1.08, 6.58, 24.05], [-3.32, 2.04, 24.2], [-2.18, 7.78, 24.28], [-4.43, 3.23, 24.39], [-3.61, 4.63, 24.77], [-1.41, 0.23, 24.9], [-4.39, 6.05, 25.15], [-2.3, 1.58, 25.46], [-3.32, 7.28, 25.33], [-1.11, 2.82, 25.6], [-2.15, 4.44, 26.24], [-0.98, 6.04, 26.67], [-8.74, 0.09, 26.33], [-8.89, 6.99, 7.42], [-7.35, 8.02, 7.53], [-8.68, 0.45, 8.23], [-5.59, 6.46, 8.87], [-7.78, 2.1, 8.84], [-6.69, 7.7, 8.94], [-0.03, 3.33, 8.84], [-8.15, 4.66, 9.53], [-5.89, 0.25, 9.47], [-8.89, 6.03, 9.94], [-6.66, 1.66, 9.92], [-7.77, 7.24, 10.18], [-5.54, 2.83, 10.18], [-8.89, 8.81, 10.87], [-6.67, 4.38, 10.82], [-5.22, 5.77, 11.41], [-7.43, 1.33, 11.39], [-6.68, 7.14, 11.87], [-0.02, 2.68, 11.86], [-5.56, 8.71, 12.67], [-7.79, 4.27, 12.66], [-6.68, 1.05, 12.81], [-0.0, 5.48, 12.81], [-8.16, 6.87, 13.31], [-5.94, 2.43, 13.31], [-8.9, 8.25, 13.79], [-6.68, 3.82, 13.79], [-7.79, 0.59, 13.95], [-5.56, 5.02, 13.95], [-8.9, 2.16, 14.75], [-6.68, 6.6, 14.75], [-5.19, 7.98, 15.23], [-7.41, 3.55, 15.23], [-6.68, 0.51, 15.71], [-8.9, 4.94, 15.71], [-5.56, 2.08, 16.52], [-7.79, 6.51, 16.52], [-6.68, 3.28, 16.68], [-8.9, 7.71, 16.68], [-8.16, 0.24, 17.16], [-5.94, 4.67, 17.16], [-8.9, 1.62, 17.64], [-6.68, 6.06, 17.64], [-7.79, 2.82, 17.79], [-5.56, 7.25, 17.79], [-8.9, 4.4, 18.6], [-6.68, 8.83, 18.6], [-5.19, 1.35, 19.08], [-7.41, 5.78, 19.08], [-6.68, 2.74, 19.56], [-8.9, 7.17, 19.56], [-5.56, 4.32, 20.37], [-7.79, 8.75, 20.37], [-6.68, 5.51, 20.53], [-8.9, 1.08, 20.53], [-8.16, 2.47, 21.01], [-5.94, 6.9, 21.01], [-0.01, 3.84, 21.5], [-6.67, 8.3, 21.48], [-7.79, 5.05, 21.65], [-5.56, 0.63, 21.65], [-8.85, 6.63, 22.37], [-6.7, 2.18, 22.48], [-5.2, 3.55, 22.95], [-7.43, 8.04, 22.92], [-6.7, 4.95, 23.38], [-8.88, 0.59, 23.45], [-5.58, 6.51, 24.1], [-7.74, 2.14, 24.26], [-6.65, 7.77, 24.34], [-0.01, 3.28, 24.43], [-8.25, 4.73, 24.89], [-5.91, 0.24, 24.89], [-0.13, 6.15, 25.32], [-6.73, 1.55, 25.52], [-7.8, 7.29, 25.5], [-5.51, 2.84, 25.64], [-6.67, 4.44, 25.89], [-4.9, 5.81, 26.65], [-6.63, 6.69, 26.96], [-8.73, 5.71, 40.14], [-2.5, 4.82, 40.58], [-2.5, 4.82, 37.59], [-8.73, 5.7, 37.4], [-8.73, 5.71, 34.61], [-2.5, 4.82, 34.61], [-2.53, 4.81, 31.85], [-8.77, 5.72, 31.63], [-8.76, 5.71, 28.6], [-2.55, 4.67, 28.94], [-3.39, 7.48, 40.14], [-6.06, 6.59, 40.58], [-6.06, 6.59, 37.59], [-3.39, 7.48, 37.4], [-3.39, 7.48, 34.61], [-6.06, 6.6, 34.61], [-6.08, 6.61, 31.91], [-3.39, 7.47, 31.66], [-3.09, 7.15, 27.54], [-6.02, 6.59, 29.17], [-1.61, 2.16, 40.14], [-4.28, 1.28, 40.58], [-4.28, 1.27, 37.59], [-1.61, 2.16, 37.4], [-1.61, 2.16, 34.61], [-4.28, 1.28, 34.61], [-4.26, 1.27, 31.73], [-1.61, 2.17, 31.61], [-1.52, 2.17, 27.98], [-4.15, 1.15, 28.74], [-5.17, 3.93, 40.14], [-7.84, 3.05, 40.58], [-7.84, 3.04, 37.59], [-5.17, 3.93, 37.4], [-5.17, 3.94, 34.61], [-7.84, 3.05, 34.61], [-7.85, 3.07, 31.78], [-5.18, 3.93, 31.64], [-5.07, 3.88, 27.92], [-7.76, 3.08, 28.8], [-6.95, 0.39, 40.14], [-0.72, 8.37, 40.58], [-0.72, 8.36, 37.59], [-6.95, 0.39, 37.4], [-6.95, 0.39, 34.61], [-0.72, 8.37, 34.61], [-0.73, 8.39, 31.8], [-6.95, 0.42, 31.61], [-6.85, 0.43, 28.61], [-0.7, 8.46, 28.76]], "relaxed_positions_A": [[-4.44, 6.99, 7.42], [-2.9, 8.02, 7.53], [-4.23, 0.45, 8.23], [-1.14, 6.46, 8.87], [-3.33, 2.1, 8.84], [-2.24, 7.7, 8.94], [-4.48, 3.33, 8.84], [-3.7, 4.66, 9.53], [-1.44, 0.25, 9.47], [-4.44, 6.03, 9.94], [-2.21, 1.66, 9.92], [-3.32, 7.24, 10.18], [-1.09, 2.83, 10.18], [-4.44, 8.81, 10.87], [-2.22, 4.38, 10.82], [-0.77, 5.77, 11.41], [-2.98, 1.33, 11.39], [-2.23, 7.14, 11.87], [-4.47, 2.68, 11.86], [-1.11, 8.71, 12.67], [-3.34, 4.27, 12.66], [-2.23, 1.05, 12.81], [-4.45, 5.48, 12.81], [-3.71, 6.87, 13.31], [-1.49, 2.43, 13.31], [-4.45, 8.25, 13.79], [-2.22, 3.82, 13.79], [-3.34, 0.59, 13.95], [-1.11, 5.02, 13.95], [-4.45, 2.16, 14.75], [-2.22, 6.6, 14.75], [-0.74, 7.98, 15.23], [-2.96, 3.55, 15.23], [-2.22, 0.51, 15.71], [-4.45, 4.94, 15.71], [-1.11, 2.08, 16.52], [-3.34, 6.51, 16.52], [-2.22, 3.28, 16.68], [-4.45, 7.71, 16.68], [-3.71, 0.24, 17.16], [-1.49, 4.67, 17.16], [-4.45, 1.62, 17.64], [-2.22, 6.06, 17.64], [-3.34, 2.82, 17.79], [-1.11, 7.25, 17.79], [-4.45, 4.4, 18.6], [-2.22, 8.83, 18.6], [-0.74, 1.35, 19.08], [-2.96, 5.78, 19.08], [-2.22, 2.74, 19.56], [-4.45, 7.17, 19.56], [-1.11, 4.32, 20.37], [-3.34, 8.75, 20.37], [-2.22, 5.51, 20.53], [-4.45, 1.08, 20.53], [-3.71, 2.47, 21.01], [-1.49, 6.9, 21.01], [-4.46, 3.85, 21.5], [-2.22, 8.3, 21.47], [-3.34, 5.05, 21.65], [-1.1, 0.63, 21.65], [-4.42, 6.64, 22.39], [-2.22, 2.19, 22.46], [-0.72, 3.56, 22.98], [-2.96, 8.06, 22.91], [-2.19, 4.92, 23.37], [-4.51, 0.52, 23.45], [-1.08, 6.57, 24.1], [-3.32, 2.05, 24.2], [-2.19, 7.76, 24.32], [-4.44, 3.23, 24.39], [-3.63, 4.63, 24.77], [-1.43, 0.23, 24.91], [-4.42, 6.05, 25.17], [-2.29, 1.59, 25.45], [-3.33, 7.26, 25.38], [-1.11, 2.82, 25.59], [-2.14, 4.48, 26.17], [-0.95, 6.03, 26.74], [-8.68, 0.09, 26.38], [-8.89, 6.99, 7.42], [-7.35, 8.02, 7.53], [-8.68, 0.45, 8.23], [-5.59, 6.46, 8.87], [-7.78, 2.1, 8.84], [-6.69, 7.7, 8.94], [-0.03, 3.33, 8.84], [-8.15, 4.66, 9.53], [-5.89, 0.25, 9.47], [-8.89, 6.03, 9.94], [-6.66, 1.66, 9.92], [-7.77, 7.24, 10.18], [-5.54, 2.83, 10.18], [-8.89, 8.81, 10.87], [-6.67, 4.38, 10.82], [-5.22, 5.77, 11.41], [-7.43, 1.33, 11.39], [-6.68, 7.14, 11.87], [-0.02, 2.68, 11.86], [-5.56, 8.71, 12.67], [-7.79, 4.27, 12.66], [-6.68, 1.05, 12.81], [-0.0, 5.48, 12.81], [-8.16, 6.87, 13.31], [-5.94, 2.43, 13.31], [-8.9, 8.25, 13.79], [-6.68, 3.82, 13.79], [-7.79, 0.59, 13.95], [-5.56, 5.02, 13.95], [-8.9, 2.16, 14.75], [-6.68, 6.6, 14.75], [-5.19, 7.98, 15.23], [-7.41, 3.55, 15.23], [-6.68, 0.51, 15.71], [-8.9, 4.94, 15.71], [-5.56, 2.08, 16.52], [-7.79, 6.51, 16.52], [-6.68, 3.28, 16.68], [-8.9, 7.71, 16.68], [-8.16, 0.24, 17.16], [-5.94, 4.67, 17.16], [-8.9, 1.62, 17.64], [-6.68, 6.06, 17.64], [-7.79, 2.82, 17.79], [-5.56, 7.25, 17.79], [-8.9, 4.4, 18.6], [-6.68, 8.83, 18.6], [-5.19, 1.35, 19.08], [-7.41, 5.78, 19.08], [-6.68, 2.74, 19.56], [-8.9, 7.17, 19.56], [-5.56, 4.32, 20.37], [-7.79, 8.75, 20.37], [-6.68, 5.51, 20.53], [-8.9, 1.08, 20.53], [-8.16, 2.47, 21.01], [-5.94, 6.9, 21.01], [-0.01, 3.85, 21.51], [-6.68, 8.29, 21.48], [-7.79, 5.05, 21.66], [-5.56, 0.63, 21.65], [-8.86, 6.62, 22.4], [-6.71, 2.17, 22.5], [-5.2, 3.55, 22.95], [-7.43, 8.04, 22.92], [-6.72, 4.93, 23.4], [-8.89, 0.59, 23.45], [-5.57, 6.52, 24.09], [-7.73, 2.14, 24.29], [-6.65, 7.76, 24.34], [0.01, 3.28, 24.44], [-8.23, 4.72, 24.94], [-5.91, 0.23, 24.88], [-0.12, 6.14, 25.37], [-6.71, 1.54, 25.54], [-7.79, 7.3, 25.49], [-5.51, 2.84, 25.63], [-6.59, 4.58, 25.9], [-5.0, 5.77, 26.63], [-6.66, 6.89, 27.02], [-8.76, 5.72, 40.2], [-2.53, 4.84, 40.64], [-2.53, 4.83, 37.65], [-8.76, 5.72, 37.46], [-8.76, 5.72, 34.67], [-2.53, 4.84, 34.67], [-2.54, 4.83, 31.83], [-8.79, 5.74, 31.72], [-8.78, 5.77, 28.75], [-2.56, 4.65, 28.99], [-3.42, 7.5, 40.2], [-6.09, 6.61, 40.64], [-6.09, 6.6, 37.65], [-3.42, 7.49, 37.46], [-3.42, 7.5, 34.67], [-6.09, 6.61, 34.67], [-6.15, 6.66, 31.88], [-3.42, 7.5, 31.77], [-3.12, 7.1, 27.6], [-5.94, 6.59, 29.18], [-1.64, 2.18, 40.2], [-4.31, 1.29, 40.64], [-4.31, 1.29, 37.65], [-1.64, 2.17, 37.46], [-1.64, 2.18, 34.67], [-4.31, 1.29, 34.67], [-4.3, 1.28, 31.67], [-1.63, 2.19, 31.7], [-1.51, 2.19, 27.97], [-4.17, 1.13, 28.75], [-5.2, 3.95, 40.2], [-7.87, 3.06, 40.64], [-7.87, 3.06, 37.65], [-5.2, 3.95, 37.46], [-5.2, 3.95, 34.67], [-7.87, 3.06, 34.67], [-7.87, 3.09, 31.74], [-5.2, 3.96, 31.73], [-5.06, 3.8, 27.92], [-7.77, 3.15, 28.77], [-6.98, 0.4, 40.2], [-0.75, 8.38, 40.64], [-0.75, 8.38, 37.65], [-6.98, 0.4, 37.46], [-6.98, 0.4, 34.67], [-0.75, 8.38, 34.67], [-0.72, 8.41, 31.74], [-6.97, 0.45, 31.73], [-6.94, 0.47, 28.8], [-0.81, 8.47, 28.84]], "largest_force_eV_per_A": 0.073}, "notes_on_the_results": {"warnings": ["The slab of CuPN₂ carries a field, by which its levels are put 0.36 eV lower at the interface than in its middle. The values are less sure for that.", "Alone, the slab of CuPN₂ has states deep in its gap, as a face that isn't fully reconstructed does. Its bare levels, the dipole and the work may therefore be far from a real surface's, and so may the line-up where the crystals hardly bond.", "The joined cell has rearranged, moving an atom of Cu in CuPN₂ by 3.1 Å and an atom of Y in YSe by 1.4 Å, and another search could end elsewhere."]}, "run_times": ["structure search with the learned potential PET-MAD and D3 (210 atoms): 644 s on 16 vCPUs (AMD EPYC).", "r²SCAN+rVV10 potentials and edges of a bulk crystal in our DFT code (8 atoms): 6 s on 16 vCPUs (AMD EPYC).", "HSE06 band edges of a bulk crystal in our DFT code (8 atoms): 8 s on 16 vCPUs (AMD EPYC).", "r²SCAN+rVV10 relaxation of a slab in our DFT code, 3 runs (50 to 210 atoms): 73 to 1,443 s each on 16 vCPUs (AMD EPYC, Intel Xeon).", "r²SCAN+rVV10 single point of a slab in our DFT code (210 atoms): 359 s on 60 vCPUs (Intel Xeon).", "r²SCAN+rVV10 single point of a slab in our DFT code, 2 runs (50 to 160 atoms): 34 to 162 s each on 16 vCPUs (AMD EPYC, Intel Xeon)."]}